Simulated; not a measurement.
{"subject": "a clean grain boundary", "material": "Ge (diamond)", "boundary": "Σ29 (520)[001] symmetric tilt boundary", "method": "Plane-wave PAW DFT in our DFT code, at 0 K, without vibrations or spin–orbit coupling. The cell is a periodic bicrystal of 112 atoms, with two equivalent boundaries about 15 Å apart. r²SCAN relaxed its atoms (to 0.01 eV/Å, from a shaken start in place of the program's test for saddles) and its third vector, with the other two held at r²SCAN's bulk lattice. The boundary's energy is the bicrystal's excess over the perfect crystal, on the same k-points in the plane. The work of separation is the energy to part one boundary into two faces in 2 times its repeat, so it has no plastic work and no larger reconstruction. The faces are as the cut leaves them, and may keep part of the boundary. They may also be rough, or rebuild within that repeat as they relax. r²SCAN relaxed the faces on a coarser mesh, and their energy is on one as fine as the bicrystal's. Wherever its k-points in the plane aren't the bicrystal's, the work counts from a further single point of the bicrystal on them. The values in HSE06 and PBEsol are single points on r²SCAN's structures, scaled evenly to each method's own bulk volume. The bicrystal's mesh has 5 k-points (3 in HSE06), a Gaussian smearing of 0.01 eV is extrapolated to none, and the smooth cutoff's middle is 450 eV in r²SCAN, 300 eV in HSE06 and 450 eV in PBEsol. The search for lower electronic states was on for these energies.", "search": "Potentials only proposed the structures. 864 trials, many with annealing, varied the grains' slide and the boundary's number of atoms, in repeats of up to 2 coincidence cells. Most ran on Tersoff's and Kumagai's potentials for silicon, scaled to this lattice, and the learned potential PET-MAD ranked the best. The first two searches, which were independent, ended on the same energy. r²SCAN relaxed 4 candidates, and this is the lowest that ended soundly, or the simplest within 0.003 J/m² plus 0.7% of it. The cut is the weakest that the potential found in 836 trials, in the boundary's own repeat and a larger one. It tried flat and wavy cuts, and others from annealing which side each atom goes to, on a fitted count of broken bonds.", "lab_check": "Our energies of semiconductors' boundaries have no lab check, as we found no usable measurement in Si or Ge.", "our_tests": "These are of samples from all our crystals. Of 62 boundaries searched again, about three times as long and from other seeds, 4 fell by 3 to 5% in energy and no other by over 1%. In 30, grains 1.7 times as thick changed the energy by 1.3% on average (at most 6.5%), and the excess volume by 0.03 Å (10% of its mean). Relaxing 13 again, with no symmetry and the program's own tolerances and test for saddles, left 12 within 0.5%, while one grain of the other transformed. On six, VASP's r²SCAN was within 3% of our DFT code's in the work of separation, and in the energy within 4%, or 0.003 J/m² for a twin of 0.02.", "doubts": ["Its work of separation is an upper bound, as a larger repeat or a further search may find a weaker cut.", "Some of these results are doubtful; see the notes after them."], "geometry": {"relation": "The upper grain is the lower one turned by 180° about the boundary's normal.", "disorientation_deg": 43.6, "lower_grain's_directions": {"x": "[001]", "y": "[2-50]"}, "r²SCAN_lattice_constants_A": [5.677, 5.677, 5.677], "in_series": ["symmetric tilt about [001], at 43.6° (the tilt angle, which is 0° on (100))"]}, "boundary_energy_J_m2": {"r²SCAN": 0.449, "HSE06": 0.431, "PBEsol": 0.372}, "work_of_separation_J_m2": {"r²SCAN": 1.87, "HSE06": 1.82, "PBEsol": 1.7}, "agreement": "The methods agree on the sign of the boundary's energy, and span 17% of r²SCAN's value. The methods agree on the sign of the work of separation, and span 9% of r²SCAN's value.", "r²SCAN_plain_faces": {"about": "r²SCAN relaxed the perfect crystal's slab, 14 Å thick or more and in its smallest repeat, at the flat cut on this plane that the potential found weakest. Where the grains' planes differ, it's the mean of their two slabs. The work to those faces is the work of that cleaving less the boundary's energy.", "work_of_cleaving_the_perfect_crystal_J_m2": 2.38, "work_of_separation_to_those_faces_J_m2": 1.93}, "r²SCAN_form": {"about": "A bond joins atoms within 3.07 Å. An atom is disturbed if its nearest shells, of twelve or more atoms, lie, as a root mean square, over a tenth of the shortest bond from their places in either grain. A hole's radius is the distance from its middle to the nearest nucleus. Counts are for one boundary.", "excess_volume_A3_per_A2": 0.12, "repeat_in_coincidence_cells": 1, "repeat's_area_A2": 86.8, "the_boundary's_plane_is": "no mirror or glide plane", "disturbed_atoms_per_nm2": 33.4, "net_bonds_missing_per_nm2": 0.0, "bonds_cut_in_separation_per_nm2": 11.5, "shortest_distances_A": {"bicrystal": {"Ge–Ge": 2.4}, "bulk": {"Ge–Ge": 2.46}}, "roomiest_hole's_radius_A": {"bicrystal": 2.69, "bulk": 2.46}}, "r²SCAN_sites": {"about": "The 12 most disturbed of the boundary's unlike sites, and then the bulk's.", "columns": ["element", "height_over_the_boundary_A", "in_each_repeat", "bonds", "shortest_bond_A", "mean_bond_A", "voronoi_volume_A3", "bader_charge_e"], "rows": [["Ge", 0.55, 1, 4, 2.42, 2.47, 23.6, -0.01], ["Ge", -0.71, 1, 4, 2.4, 2.46, 22.9, -0.02], ["Ge", -0.28, 1, 4, 2.47, 2.51, 24.5, -0.01], ["Ge", -0.88, 1, 4, 2.48, 2.51, 24.5, -0.01], ["Ge", 1.07, 1, 4, 2.43, 2.48, 23.7, -0.01], ["Ge", 0.0, 1, 4, 2.4, 2.46, 22.8, -0.04], ["Ge", -1.57, 1, 4, 2.41, 2.45, 22.6, -0.04], ["Ge", 0.34, 1, 4, 2.45, 2.51, 24.6, 0.02], ["Ge", 1.21, 1, 4, 2.4, 2.41, 21.6, -0.01], ["Ge", -0.94, 1, 4, 2.42, 2.45, 22.4, 0.01], ["Ge", 2.1, 1, 4, 2.41, 2.45, 23.0, -0.04], ["Ge", -1.89, 1, 4, 2.44, 2.47, 23.5, -0.04], ["Ge", "bulk", null, 4, 2.46, 2.46, 22.9, 0.0]]}, "band_edges_eV": {"about": "The bicrystal's levels are of its sampled k-points alone, which can miss their extremes by tenths of an eV, and a level within about 0.05 eV of an edge can't be told from it. The grains' edges are the perfect crystal's, aligned by the potentials at the atoms in their middles, and where the grains differ, the edge nearer to midgap is taken, and their offset alone narrows the cell's gap. A level beyond its edge, or a gap wider than the crystal's, comes from that sampling or the thin grains, and means only that no level was found in the gap there.", "r²SCAN": {"gap": 0.73, "the_perfect_crystal's_gap": 0.35, "highest_filled_level_over_the_valence_edge": -0.24, "lowest_empty_level_over_the_conduction_edge": 0.14}, "HSE06": {"gap": 1.05, "the_perfect_crystal's_gap": 0.72, "highest_filled_level_over_the_valence_edge": -0.24, "lowest_empty_level_over_the_conduction_edge": 0.09}}, "r²SCAN_other_forms": [{"repeat_in_coincidence_cells": 1, "boundary_energy_J_m2": 0.506, "excess_volume_A3_per_A2": 0.07}, {"repeat_in_coincidence_cells": 1, "boundary_energy_J_m2": 0.514, "excess_volume_A3_per_A2": 0.19}], "r²SCAN_structure": {"about": "The relaxed bicrystal, in Cartesian Å. One boundary lies at z = 14.87, and the other at about 0.", "cell": [[5.677, 0.0, 0.0], [-2.838, 15.285, 0.0], [0.0, 0.0, 29.745]], "atoms": ["Ge -0.92 9.46 0.00", "Ge 3.36 11.44 0.34", "Ge 0.75 4.94 0.55", "Ge 2.63 3.35 1.07", "Ge -1.02 13.40 1.13", "Ge 1.81 7.01 1.21", "Ge -2.51 15.28 1.91", "Ge 0.37 8.82 1.92", "Ge 4.56 4.52 2.10", "Ge 1.84 10.77 2.28", "Ge 1.71 1.86 2.82", "Ge 3.29 6.37 2.99", "Ge 0.38 12.62 3.05", "Ge -1.05 8.21 3.77", "Ge 1.78 14.50 3.83", "Ge 0.30 3.61 3.86", "Ge 3.18 10.09 4.26", "Ge 1.75 5.46 4.67", "Ge 3.18 1.05 4.67", "Ge -1.03 11.91 4.98", "Ge 0.39 7.33 5.52", "Ge 4.57 2.85 5.67", "Ge -2.49 13.73 5.73", "Ge 1.79 9.26 6.12", "Ge 3.17 4.69 6.50", "Ge 1.77 0.27 6.55", "Ge 0.35 11.09 6.87", "Ge -1.09 6.53 7.30", "Ge 0.36 2.07 7.46", "Ge 1.79 12.94 7.63", "Ge 3.20 8.46 7.95", "Ge 1.76 3.89 8.35", "Ge 0.34 14.77 8.42", "Ge -1.05 10.29 8.74", "Ge 0.33 5.72 9.14", "Ge 4.60 1.30 9.27", "Ge 3.21 12.13 9.49", "Ge 1.73 7.65 9.73", "Ge 3.21 3.11 10.20", "Ge -1.06 13.98 10.30", "Ge 0.36 9.49 10.60", "Ge 4.63 4.96 11.05", "Ge 0.31 0.51 11.10", "Ge 1.81 11.32 11.34", "Ge 3.17 6.92 11.53", "Ge 1.79 2.22 12.03", "Ge 0.44 13.18 12.09", "Ge -1.11 8.74 12.45", "Ge 0.45 4.05 12.87", "Ge 1.76 15.03 12.98", "Ge 3.20 10.67 13.25", "Ge 1.83 5.99 13.31", "Ge -1.01 12.57 13.93", "Ge 2.70 1.00 13.99", "Ge -0.07 7.35 14.16", "Ge -2.06 14.70 14.60", "Ge 3.76 5.83 14.87", "Ge -0.52 3.84 15.21", "Ge 2.09 10.34 15.42", "Ge 0.21 11.94 15.94", "Ge 3.86 1.89 16.01", "Ge 1.03 8.27 16.08", "Ge 5.35 0.01 16.78", "Ge 2.47 6.46 16.79", "Ge -1.72 10.76 16.98", "Ge 1.00 4.52 17.15", "Ge 1.13 13.43 17.69", "Ge -0.45 8.92 17.86", "Ge 2.46 2.66 17.92", "Ge 3.88 7.08 18.65", "Ge 1.06 0.78 18.70", "Ge 2.54 11.68 18.73", "Ge -0.34 5.19 19.13", "Ge 1.09 9.82 19.54", "Ge -0.35 14.23 19.54", "Ge 3.87 3.38 19.85", "Ge 2.45 7.95 20.39", "Ge -1.73 12.44 20.54", "Ge 5.33 1.55 20.61", "Ge 1.05 6.03 20.99", "Ge -0.33 10.60 21.37", "Ge 1.07 15.01 21.42", "Ge 2.49 4.19 21.74", "Ge 3.92 8.76 22.18", "Ge 2.48 13.21 22.33", "Ge 1.05 2.35 22.50", "Ge -0.37 6.83 22.82", "Ge 1.08 11.39 23.22", "Ge 2.50 0.52 23.29", "Ge 3.88 4.99 23.61", "Ge 2.51 9.56 24.01", "Ge -1.76 13.98 24.14", "Ge -0.37 3.15 24.36", "Ge 1.11 7.64 24.60", "Ge -0.37 12.17 25.07", "Ge 3.90 1.30 25.17", "Ge 2.48 5.80 25.48", "Ge -1.79 10.32 25.92", "Ge 2.53 14.77 25.98", "Ge 1.03 3.97 26.21", "Ge -0.33 8.37 26.40", "Ge 1.05 13.06 26.90", "Ge 2.39 2.11 26.96", "Ge 3.95 6.54 27.32", "Ge 2.39 11.24 27.75", "Ge 1.07 0.26 27.86", "Ge -0.37 4.61 28.13", "Ge 1.00 9.30 28.18", "Ge 3.85 2.72 28.80", "Ge 0.14 14.29 28.86", "Ge 2.91 7.94 29.03", "Ge 4.90 0.59 29.47"]}, "notes_on_the_results": {"doubts": ["The grains are distorted even in their middles (an atom's neighbours lie up to 0.14 Å from their places), so the two boundaries interact. ", "Its other forms may differ from it only in their grains' thickness."]}, "run_times": ["search for the boundary's low forms, on Tersoff's potential for silicon (in LAMMPS) and the learned potential PET-MAD: 800 s on 16 vCPUs (AMD EPYC).", "search for the boundary's low forms, on Kumagai's potential for silicon (in LAMMPS) and the learned potential PET-MAD: 1,093 s on 16 vCPUs (AMD EPYC).", "r²SCAN relaxation of the bulk, in our DFT code (2 atoms): 6 s on 16 vCPUs (AMD EPYC).", "r²SCAN relaxation of one form of the boundary, with single points of it and of the perfect crystal, in our DFT code, 3 runs (112 to 116 atoms): 150 to 489 s each on 16 vCPUs (AMD EPYC, Intel Xeon).", "r²SCAN relaxation of one form of the boundary, with single points of it and of the perfect crystal, in our DFT code (232 atoms): 398 s on 32 vCPUs (Intel Xeon).", "r²SCAN single points of the bicrystal and the perfect crystal, in our DFT code, 3 runs (112 to 116 atoms): 348 to 1,241 s each on 16 vCPUs (AMD EPYC, Intel Xeon).", "search for the weakest cut, on the learned potential PET-MAD, 2 runs (112 to 224 atoms): 86 to 215 s each on 16 vCPUs (AMD EPYC, Intel Xeon).", "r²SCAN relaxation and single point of the cleaved cell, in our DFT code, 3 runs (54 to 112 atoms): 95 to 562 s each on 16 vCPUs (AMD EPYC, Intel Xeon).", "search for the weakest cut, by annealing on broken bonds and then on the learned potential PET-MAD, 2 runs (112 to 224 atoms): 307 to 1,073 s each on 16 vCPUs (AMD EPYC, Intel Xeon).", "r²SCAN relaxation and single point of the cleaved cell, in our DFT code (224 atoms): 38 s on one H100.", "r²SCAN single point of the bicrystal, on the k-points of its wider cleaved cell, in our DFT code (112 atoms): 17 s on one H100.", "HSE06 relaxation of the bulk, in our DFT code (2 atoms): 26 s on 16 vCPUs (AMD EPYC).", "HSE06 single points of the bicrystal and the perfect crystal, in our DFT code (112 atoms): 41 s on one H100.", "HSE06 single point of the cleaved cell, in our DFT code (224 atoms): 76 s on one H100.", "HSE06 single point of the bicrystal, on the k-points of its wider cleaved cell, in our DFT code (112 atoms): 33 s on one H100.", "PBEsol relaxation of the bulk, in our DFT code (2 atoms): 5 s on 16 vCPUs (AMD EPYC).", "PBEsol single points of the bicrystal and the perfect crystal, in our DFT code (112 atoms): 400 s on 16 vCPUs (Intel Xeon).", "PBEsol single point of the cleaved cell, in our DFT code (224 atoms): 23 s on one H100.", "PBEsol single point of the bicrystal, on the k-points of its wider cleaved cell, in our DFT code (112 atoms): 18 s on one H100.", "search for the perfect crystal's weakest flat cut, on the learned potential PET-MAD (54 atoms): 42 s on 8 vCPUs (AMD EPYC)."]}